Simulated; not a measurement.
{"material": "Pm-3m LaPb₃(100) on Pbca HfO₂(001)", "family": "metals on semiconductors and insulators", "design": {"substrate": "HfO2 Pbca", "film": "LaPb3", "fit": 1}, "method": "One abrupt interface between two stoichiometric slabs in vacuum, at 0 K, with the film strained to the substrate. Indices are on the axes of each space group's standard setting. Each crystal was relaxed beforehand in r²SCAN+rVV10 in VASP. The learned potential PET-MAD ranked its faces and endings, and with D3 chose the arrangement, and but for magnetic metals and some other magnets set the film's thinning and inner displacements and each slab's far face, which DFT holds as they are. r²SCAN+rVV10 in our DFT code (PAW, 480 eV, dipole correction) relaxed up to 6 Å on each side of the interface, and the same atoms of each slab alone, for up to three pairs of endings. The values are those of the pair with the highest work of separation less the cost of its two cuts, which is the potential's less what the bare slabs gain in DFT. Band edges are those of the unstrained bulk crystals in HSE06, plus any spin–orbit shift from r²SCAN in VASP, lined up by the atoms' potentials in each slab's middle, and followed to the interface along any field there.", "check_against_measurements": {"summary": "The barriers were compared with published measurements on 249 pairs, whatever face was measured and with a pair's two barriers related by its measured gap, and were 0.45 eV off for electrons and 0.53 for holes (root mean square), with the largest misses on wide gaps. Their differences between two substrates under one metal beat predicting none, though for electrons only narrowly without the gaps of over 5 eV, but those between two metals on one substrate didn't: they were 0.44 eV off against 0.38, though 70% of those measured at 0.2 eV or more had the right sign. The works were compared with those of 62 pairs, mostly from liquid drops on ceramics or glass and then raised by 28% (the median by which the solid metals' calculated surface energies exceed their liquids' measured surface tensions), and were 0.76 J/m² too high on average, most of all on nitrides, SiC and diamond, and their differences were worse than predicting none (1.04 against 0.54 J/m²). The dipole is unchecked. Where two metals' barriers were calculated to differ by 0.65 eV or more, the measured difference was typically a third of that, so a ranking of metals is the calculation's, and may not hold in real contacts. The 25 electron barriers that were calculated at 0.6 eV or less, with 1.5 eV or more for holes, were 0.5 eV too low on average. About a fifth of the library was added after this comparison: most of its magnets, ordered alloys and semimetals, every crystal of over 24 atoms, and those with Pr, Nd or a noble gas. Eleven electron barriers with those metals, seven of them Cr's, were then 0.77 eV off, or 0.43 without Cr on BN, which was 2.2 eV too low. Three more were stopped unfinished.", "properties": {"electron barrier": {"bar": "missed, with an error in a change of substrate of 0.63 eV, against a bar of 0.40 and 1.31 for predicting no change", "least_change_taken_as_resolved": "0.65 eV"}, "hole barrier": {"bar": "missed, with an error in a change of substrate of 0.80 eV, against a bar of 0.40 and 1.71 for predicting no change", "least_change_taken_as_resolved": "0.8 eV"}}, "failed": {"a barrier's change between two metals on one substrate": "an error of 0.44 eV, against a bar of 0.40 and 0.38 for predicting no change", "work of separation": "an error in a change of 1.04 J/m², against a bar of 0.45 and 0.54 for predicting no change"}}, "known_limit": "Against measurements of liquid metals on crystals with a gap, this method's works of separation did worse than predicting no change. They are those of ideal, clean faces, and can be many times the measured ones, above all on diamond, SiC and nitrides.", "warnings": ["Nothing tests how far the two crystals would react in time, or whether this interface could be grown. Other faces, endings or oxygen contents can give very different values."], "caution": "Some of these results are doubtful; see the notes after them.", "substrate": {"formula": "HfO2", "space_group": "Pbca", "lattice_lengths_A": [5.037, 9.968, 5.214], "face": "(001)", "cells_in_the_ending": 1, "outer_planes_before_relaxing": "O₂, O₂ at 0.6 Å, Hf₂ at 1.1 Å, Hf₂ at 1.4 Å (the cut goes through a plane of O₄, and leaves it partly filled, with O₂)", "on_the_relaxed_bare_face": "each element's outermost atom lies at a depth of 0.0 Å for O and 1.0 Å for Hf", "hse06_gap_eV": 6.01, "r2scan_rvv10_gap_without_spin_orbit_coupling_eV": 4.88, "spin_orbit_coupling_included": true, "bare_ionisation_energy_eV": 9.21, "bare_electron_affinity_eV": 3.2}, "film": {"formula": "LaPb3", "space_group": "Pm-3m", "lattice_lengths_A": [4.921, 4.921, 4.921], "face": "(100)", "cells_in_the_ending": 1, "outer_planes_before_relaxing": "LaPb, Pb₂ at 2.5 Å", "on_the_relaxed_bare_face": "each element's outermost atom lies at a depth of 0.0 Å for Pb and 0.3 Å for La", "note": "The lattice lengths are the unstrained crystal's, and the bare levels the strained film's.", "bare_work_function_eV": 3.32}, "fit": "2 cells of LaPb₃(100) on 1 of HfO₂(001), with [010] along [100], in 50.2 Å² and 108 atoms; the film is strained by +2.4% and +1.3% in the plane and −2.4% along its normal", "values": {"electron_barrier_eV": 1.2, "hole_barrier_eV": 4.81, "work_of_separation_J_per_m2": 1.65, "shortest_distance_across_A": 2.37, "interface_dipole_eV": -1.08}, "standard_errors": {}, "definitions": {"electron_barrier_eV": "The substrate's conduction edge less the Fermi level.", "hole_barrier_eV": "The Fermi level less the substrate's valence edge.", "work_of_separation_J_per_m2": "The energy to part the interface into two relaxed slabs, with the film still strained.", "shortest_distance_across_A": "The shortest distance between an atom of the substrate and one of the film.", "interface_dipole_eV": "How far joining raises the film's levels against the substrate's, from where a common vacuum level puts them."}, "search": ["the learned potential PET-MAD, with D3's dispersion, relaxed 32 placings of 2 pairs of endings, and has a work of separation of 1.76 J/m² for this one", "HfO₂ ends, before relaxing and in one cell of its face, in O₂, O₂ at 0.6 Å, Hf₂ at 1.1 Å, Hf₂ at 1.4 Å (the cut goes through a plane of O₄, and leaves it partly filled, with O₂)", "LaPb₃ ends, before relaxing and in one cell of its face, in LaPb, Pb₂ at 2.5 Å"], "other_endings": ["in the same DFT with LaPb₃ ending in Pb₂, LaPb at 2.5 Å, which ranks 1.11 J/m² behind: electron barrier 1.58 eV, hole barrier 4.43 eV, dipole −0.62 eV and work of separation 0.54 J/m², with a bare work function of 4.16 eV for LaPb₃ and Pb–O nearest across (its joined cell's furthest atom, of O, moved 0.32 Å)"], "bonding": "shortest distance across 2.37 Å (La–O, the film's atom first); contacts within 1.17 times their covalent radii and 0.7 Å of both atoms' shortest: La–O 8.0 per nm² at 2.37–2.44 Å", "structure": {"cell_A": [[5.037, 0.0, 0.0], [0.0, 9.968, 0.0], [0.0, 0.0, 46.08]], "symbols": "O O O O Hf Hf Hf Hf O O O O O O O O Hf Hf Hf Hf O O O O O O O O Hf Hf Hf Hf O O O O O O O O Hf Hf Hf Hf O O O O O O O O Hf Hf Hf Hf O O O O O O O O Hf Hf Hf Hf O O O O O O O O Hf Hf Hf Hf O O O O Pb Pb La Pb Pb Pb La Pb Pb Pb La Pb Pb Pb La Pb Pb Pb La Pb Pb Pb La Pb", "substrate_atoms": 84, "positions_from_the_learned_potential_A": [[2.62, 4.96, 7.13], [4.93, 9.94, 7.13], [2.21, 7.79, 7.39], [0.31, 2.81, 7.39], [3.79, 3.78, 8.15], [3.77, 8.76, 8.15], [1.55, 6.2, 8.33], [0.97, 1.21, 8.33], [2.9, 2.09, 8.74], [4.66, 7.07, 8.73], [2.6, 4.78, 9.63], [4.96, 9.77, 9.63], [0.09, 4.8, 9.45], [2.43, 9.78, 9.45], [0.43, 2.19, 10.09], [2.1, 7.17, 10.09], [3.87, 6.12, 10.6], [3.69, 1.14, 10.6], [1.3, 3.84, 10.99], [1.22, 8.82, 10.99], [4.45, 7.86, 11.48], [3.11, 2.87, 11.48], [0.05, 5.19, 12.03], [2.47, 0.21, 12.03], [2.57, 5.25, 12.2], [4.99, 0.27, 12.2], [1.86, 7.89, 12.78], [0.66, 2.9, 12.78], [3.81, 3.84, 13.24], [3.75, 8.82, 13.24], [1.23, 6.13, 13.61], [1.29, 1.15, 13.61], [3.18, 2.08, 14.07], [4.37, 7.07, 14.07], [2.51, 4.75, 14.67], [0.01, 9.73, 14.67], [5.02, 4.75, 14.79], [2.53, 9.73, 14.79], [0.66, 2.08, 15.39], [1.86, 7.07, 15.39], [3.75, 6.13, 15.85], [3.81, 1.15, 15.85], [1.29, 3.84, 16.22], [1.23, 8.82, 16.22], [4.37, 7.89, 16.68], [3.18, 2.9, 16.68], [0.01, 5.22, 17.28], [2.51, 0.23, 17.28], [2.53, 5.22, 17.4], [5.02, 0.23, 17.4], [1.86, 7.89, 18.0], [0.66, 2.9, 18.0], [3.81, 3.84, 18.46], [3.75, 8.82, 18.46], [1.23, 6.13, 18.82], [1.29, 1.15, 18.82], [3.18, 2.08, 19.29], [4.37, 7.07, 19.29], [2.48, 4.73, 19.91], [0.03, 9.72, 19.91], [5.01, 4.78, 20.06], [2.55, 9.76, 20.06], [0.62, 2.11, 20.62], [1.9, 7.09, 20.62], [3.74, 6.15, 21.06], [3.81, 1.17, 21.06], [1.24, 3.85, 21.43], [1.28, 8.84, 21.43], [4.51, 7.81, 22.0], [3.04, 2.83, 22.0], [5.0, 5.2, 22.62], [2.55, 0.22, 22.61], [2.48, 5.2, 22.52], [0.04, 0.21, 22.52], [2.04, 7.88, 23.29], [0.48, 2.89, 23.29], [3.67, 3.85, 23.72], [3.88, 8.84, 23.72], [1.25, 6.19, 23.94], [1.26, 1.21, 23.95], [2.87, 2.27, 24.69], [4.68, 7.25, 24.69], [2.68, 5.21, 24.97], [4.86, 0.22, 24.97], [3.79, 3.81, 38.93], [1.26, 6.29, 38.95], [3.78, 6.29, 36.26], [1.27, 3.8, 36.72], [3.79, 3.81, 33.97], [1.27, 6.3, 33.97], [3.79, 6.3, 31.56], [1.27, 3.81, 31.56], [3.79, 3.8, 29.19], [1.28, 6.22, 29.14], [3.81, 6.32, 26.74], [0.91, 3.84, 26.74], [3.79, 8.79, 38.93], [1.26, 1.3, 38.95], [3.78, 1.31, 36.26], [1.27, 8.78, 36.72], [3.79, 8.79, 33.97], [1.27, 1.31, 33.97], [3.79, 1.31, 31.56], [1.27, 8.79, 31.56], [3.79, 8.79, 29.18], [1.24, 1.24, 29.14], [3.73, 1.35, 26.74], [1.61, 8.82, 26.75]], "relaxed_positions_A": [[2.62, 4.96, 7.13], [4.93, 9.94, 7.13], [2.21, 7.79, 7.39], [0.31, 2.81, 7.39], [3.79, 3.78, 8.15], [3.77, 8.76, 8.15], [1.55, 6.2, 8.33], [0.97, 1.21, 8.33], [2.9, 2.09, 8.74], [4.66, 7.07, 8.73], [2.6, 4.78, 9.63], [4.96, 9.77, 9.63], [0.09, 4.8, 9.45], [2.43, 9.78, 9.45], [0.43, 2.19, 10.09], [2.1, 7.17, 10.09], [3.87, 6.12, 10.6], [3.69, 1.14, 10.6], [1.3, 3.84, 10.99], [1.22, 8.82, 10.99], [4.45, 7.86, 11.48], [3.11, 2.87, 11.48], [0.05, 5.19, 12.03], [2.47, 0.21, 12.03], [2.57, 5.25, 12.2], [4.99, 0.27, 12.2], [1.86, 7.89, 12.78], [0.66, 2.9, 12.78], [3.81, 3.84, 13.24], [3.75, 8.82, 13.24], [1.23, 6.13, 13.61], [1.29, 1.15, 13.61], [3.18, 2.08, 14.07], [4.37, 7.07, 14.07], [2.51, 4.75, 14.67], [0.01, 9.73, 14.67], [5.02, 4.75, 14.79], [2.53, 9.73, 14.79], [0.66, 2.08, 15.39], [1.86, 7.07, 15.39], [3.75, 6.13, 15.85], [3.81, 1.15, 15.85], [1.29, 3.84, 16.22], [1.23, 8.82, 16.22], [4.37, 7.89, 16.68], [3.18, 2.9, 16.68], [0.01, 5.22, 17.28], [2.51, 0.23, 17.28], [2.53, 5.22, 17.4], [5.02, 0.23, 17.4], [1.86, 7.89, 18.0], [0.66, 2.9, 18.0], [3.81, 3.84, 18.46], [3.75, 8.82, 18.46], [1.23, 6.13, 18.82], [1.29, 1.15, 18.82], [3.18, 2.08, 19.29], [4.37, 7.07, 19.29], [2.48, 4.73, 19.87], [0.04, 9.71, 19.87], [5.01, 4.76, 20.04], [2.55, 9.74, 20.04], [0.64, 2.09, 20.6], [1.87, 7.08, 20.6], [3.74, 6.14, 21.08], [3.82, 1.16, 21.08], [1.25, 3.84, 21.44], [1.27, 8.83, 21.44], [4.44, 7.85, 21.93], [3.11, 2.87, 21.93], [5.02, 5.23, 22.58], [2.53, 0.25, 22.58], [2.48, 5.2, 22.51], [0.03, 0.22, 22.51], [1.97, 7.88, 23.25], [0.55, 2.9, 23.25], [3.7, 3.85, 23.71], [3.85, 8.83, 23.71], [1.25, 6.18, 23.99], [1.27, 1.19, 23.99], [2.93, 2.25, 24.63], [4.63, 7.24, 24.63], [2.73, 5.17, 24.95], [4.82, 0.18, 24.95], [3.78, 3.73, 38.92], [1.25, 6.21, 38.94], [3.77, 6.22, 36.24], [1.26, 3.72, 36.7], [3.78, 3.73, 33.95], [1.26, 6.22, 33.95], [3.78, 6.22, 31.55], [1.26, 3.73, 31.55], [3.79, 3.76, 29.14], [1.28, 6.19, 29.14], [3.83, 6.28, 26.74], [0.97, 3.78, 26.7], [3.78, 8.72, 38.92], [1.25, 1.23, 38.94], [3.77, 1.23, 36.24], [1.26, 8.71, 36.7], [3.78, 8.71, 33.95], [1.26, 1.24, 33.95], [3.78, 1.24, 31.55], [1.26, 8.71, 31.55], [3.77, 8.75, 29.14], [1.24, 1.2, 29.14], [3.73, 1.3, 26.74], [1.55, 8.77, 26.7]], "largest_force_eV_per_A": 0.041}, "notes_on_the_results": {"warnings": ["HfO₂'s bare levels, and so the dipole, are those of its partly filled plane, and may be far from a real surface's. So may the line-up, where the crystals hardly bond."]}, "run_times": ["structure search with the learned potential PET-MAD and D3 (108 atoms): 315 s on 16 vCPUs (AMD EPYC).", "r²SCAN+rVV10 potentials and edges of a bulk crystal in our DFT code (24 atoms): 12 s on 16 vCPUs (Intel Xeon).", "HSE06 band edges of a bulk crystal in our DFT code (24 atoms): 25 s on 60 vCPUs (AMD EPYC).", "r²SCAN+rVV10 relaxation of a slab in our DFT code, 5 runs (24 to 108 atoms): 40 to 738 s each on 16 vCPUs (Intel Xeon).", "r²SCAN+rVV10 single point of a slab in our DFT code, 5 runs (24 to 108 atoms): 40 to 409 s each on 16 vCPUs (Intel Xeon)."]}